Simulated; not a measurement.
{"material": "P-6m2 WC(11-20) on R-3c Ga₂O₃(0001)", "family": "metals on semiconductors and insulators", "design": {"substrate": "Ga2O3 R-3c", "film": "WC", "fit": 1}, "method": "One abrupt interface between two stoichiometric slabs in vacuum, at 0 K, with the film strained to the substrate. Indices are on the axes of each space group's standard setting. Each crystal was relaxed beforehand in r²SCAN+rVV10 in VASP. The learned potential PET-MAD ranked its faces and endings, and with D3 chose the arrangement, and but for magnetic metals and some other magnets set the film's thinning and inner displacements and each slab's far face, which DFT holds as they are. r²SCAN+rVV10 in our DFT code (PAW, 480 eV, dipole correction) relaxed up to 6 Å on each side of the interface, and the same atoms of each slab alone, for up to three pairs of endings. The values are those of the pair with the highest work of separation less the cost of its two cuts, which is the potential's less what the bare slabs gain in DFT. Band edges are those of the unstrained bulk crystals in HSE06, plus any spin–orbit shift from r²SCAN in VASP, lined up by the atoms' potentials in each slab's middle, and followed to the interface along any field there.", "check_against_measurements": {"summary": "The barriers were compared with published measurements on 249 pairs, whatever face was measured and with a pair's two barriers related by its measured gap, and were 0.45 eV off for electrons and 0.53 for holes (root mean square), with the largest misses on wide gaps. Their differences between two substrates under one metal beat predicting none, though for electrons only narrowly without the gaps of over 5 eV, but those between two metals on one substrate didn't: they were 0.44 eV off against 0.38, though 70% of those measured at 0.2 eV or more had the right sign. The works were compared with those of 62 pairs, mostly from liquid drops on ceramics or glass and then raised by 28% (the median by which the solid metals' calculated surface energies exceed their liquids' measured surface tensions), and were 0.76 J/m² too high on average, most of all on nitrides, SiC and diamond, and their differences were worse than predicting none (1.04 against 0.54 J/m²). The dipole is unchecked. Where two metals' barriers were calculated to differ by 0.65 eV or more, the measured difference was typically a third of that, so a ranking of metals is the calculation's, and may not hold in real contacts. The 25 electron barriers that were calculated at 0.6 eV or less, with 1.5 eV or more for holes, were 0.5 eV too low on average. About a fifth of the library was added after this comparison: most of its magnets, ordered alloys and semimetals, every crystal of over 24 atoms, and those with Pr, Nd or a noble gas. Eleven electron barriers with those metals, seven of them Cr's, were then 0.77 eV off, or 0.43 without Cr on BN, which was 2.2 eV too low. Three more were stopped unfinished.", "properties": {"electron barrier": {"bar": "missed, with an error in a change of substrate of 0.63 eV, against a bar of 0.40 and 1.31 for predicting no change", "least_change_taken_as_resolved": "0.65 eV"}, "hole barrier": {"bar": "missed, with an error in a change of substrate of 0.80 eV, against a bar of 0.40 and 1.71 for predicting no change", "least_change_taken_as_resolved": "0.8 eV"}}, "failed": {"a barrier's change between two metals on one substrate": "an error of 0.44 eV, against a bar of 0.40 and 0.38 for predicting no change", "work of separation": "an error in a change of 1.04 J/m², against a bar of 0.45 and 0.54 for predicting no change"}}, "known_limit": "Against measurements of liquid metals on crystals with a gap, this method's works of separation did worse than predicting no change. They are those of ideal, clean faces, and can be many times the measured ones, above all on diamond, SiC and nitrides. Our DFT code often warns that a k-mesh, which is shifted off Γ, lacks the crystal's symmetry. For 107 bulk crystals with that warning, the HSE06 gaps were within 0.1 eV of VASP's. Its effect on the slabs is untested.", "warnings": ["Nothing tests how far the two crystals would react in time, or whether this interface could be grown. Other faces, endings or oxygen contents can give very different values."], "substrate": {"formula": "Ga2O3", "space_group": "R-3c", "lattice_lengths_A": [4.985, 4.985, 13.421], "face": "(0001)", "cells_in_the_ending": 1, "outer_planes_before_relaxing": "Ga, O₃ at 0.8 Å, Ga at 1.6 Å, Ga at 2.2 Å", "on_the_relaxed_bare_face": "each element's outermost atom lies at a depth of 0.0 Å for Ga and 0.1 Å for O", "hse06_gap_eV": 4.63, "r2scan_rvv10_gap_without_spin_orbit_coupling_eV": 3.53, "spin_orbit_coupling_included": true, "bare_ionisation_energy_eV": 7.95, "bare_electron_affinity_eV": 3.31}, "film": {"formula": "WC", "space_group": "P-6m2", "lattice_lengths_A": [2.905, 2.905, 2.833], "face": "(11-20)", "cells_in_the_ending": 1, "outer_planes_before_relaxing": "WC, WC at 1.5 Å, WC at 2.9 Å", "on_the_relaxed_bare_face": "each element's outermost atom lies at a depth of 0.0 Å for W and 0.0 Å for C", "note": "The lattice lengths are the unstrained crystal's, and the bare levels the strained film's.", "bare_work_function_eV": 4.72}, "fit": "3 cells of WC(11-20) on 2 of Ga₂O₃(0001), with [1-100] along [1-210], in 43.1 Å² and 128 atoms; the film is strained by +1.6% and −0.9% in the plane and −0.2% along its normal", "values": {"electron_barrier_eV": 1.12, "hole_barrier_eV": 3.52, "work_of_separation_J_per_m2": 2.05, "shortest_distance_across_A": 2.06, "interface_dipole_eV": 0.3}, "standard_errors": {}, "definitions": {"electron_barrier_eV": "The substrate's conduction edge less the Fermi level.", "hole_barrier_eV": "The Fermi level less the substrate's valence edge.", "work_of_separation_J_per_m2": "The energy to part the interface into two relaxed slabs, with the film still strained.", "shortest_distance_across_A": "The shortest distance between an atom of the substrate and one of the film.", "interface_dipole_eV": "How far joining raises the film's levels against the substrate's, from where a common vacuum level puts them."}, "search": ["the learned potential PET-MAD, with D3's dispersion, relaxed 32 placings, and has a work of separation of 2.31 J/m² for this one", "Ga₂O₃ ends, before relaxing and in one cell of its face, in Ga, O₃ at 0.8 Å, Ga at 1.6 Å, Ga at 2.2 Å", "WC ends, before relaxing and in one cell of its face, in WC, WC at 1.5 Å, WC at 2.9 Å"], "other_endings": [], "bonding": "shortest distance across 2.06 Å (C–Ga, the film's atom first); contacts within 1.17 times their covalent radii and 0.7 Å of both atoms' shortest: C–Ga 2.3 per nm² at 2.06 Å, W–O 7.0 per nm² at 2.16–2.19 Å, W–Ga 9.3 per nm² at 2.53–2.98 Å", "structure": {"cell_A": [[4.985, 0.0, 0.0], [0.0, 8.635, 0.0], [0.0, 0.0, 43.2]], "symbols": "Ga O O O Ga Ga O O O Ga Ga O O O Ga Ga O O O Ga Ga O O O Ga Ga O O O Ga Ga O O O Ga Ga O O O Ga Ga O O O Ga Ga O O O Ga Ga O O O Ga Ga O O O Ga Ga O O O Ga Ga O O O Ga Ga O O O Ga Ga O O O Ga W C W C W C W C W C W C W C W C W C W C W C W C W C W C W C W C W C W C W C W C W C W C W C W C", "substrate_atoms": 80, "positions_from_the_learned_potential_A": [[4.99, 2.88, 7.53], [1.77, 2.94, 7.67], [4.05, 4.38, 7.67], [4.15, 1.32, 7.67], [2.49, 1.44, 8.56], [2.49, 4.32, 8.91], [3.26, 2.78, 9.91], [0.95, 1.43, 9.91], [3.27, 0.11, 9.91], [4.98, 2.88, 10.76], [2.49, 1.44, 11.33], [4.23, 1.57, 12.16], [1.51, 2.88, 12.16], [4.23, 4.19, 12.16], [2.49, 4.32, 12.98], [4.99, 2.88, 13.57], [0.76, 1.31, 14.4], [0.98, 4.32, 14.4], [3.25, 3.01, 14.4], [2.49, 1.44, 15.22], [2.49, 4.32, 15.81], [1.74, 0.13, 16.63], [4.01, 1.44, 16.63], [1.74, 2.75, 16.63], [4.99, 2.88, 17.46], [2.49, 1.44, 18.05], [0.75, 4.19, 18.9], [3.49, 2.88, 18.89], [0.76, 1.56, 18.91], [2.49, 4.32, 19.67], [0.01, 2.88, 20.3], [1.78, 3.01, 21.09], [4.04, 4.34, 21.17], [4.16, 1.34, 21.17], [2.46, 1.48, 22.04], [2.56, 4.29, 22.47], [3.23, 2.85, 23.55], [0.99, 1.4, 23.25], [3.38, 0.06, 23.57], [0.66, 2.89, 24.27], [2.49, 7.2, 7.53], [4.26, 7.26, 7.67], [1.55, 0.06, 7.67], [1.66, 5.63, 7.67], [4.98, 5.76, 8.56], [4.98, 0.0, 8.91], [0.77, 7.09, 9.91], [3.44, 5.75, 9.91], [0.78, 4.42, 9.91], [2.49, 7.2, 10.76], [4.99, 5.76, 11.33], [1.74, 5.89, 12.16], [4.01, 7.2, 12.16], [1.74, 8.51, 12.16], [4.99, 8.64, 12.98], [2.49, 7.2, 13.57], [3.25, 5.63, 14.4], [3.47, 8.64, 14.4], [0.76, 7.33, 14.4], [4.99, 5.76, 15.22], [4.99, 8.64, 15.81], [4.23, 4.45, 16.63], [1.51, 5.76, 16.63], [4.23, 7.07, 16.63], [2.49, 7.2, 17.46], [4.99, 5.76, 18.05], [3.26, 8.51, 18.87], [0.99, 7.19, 18.88], [3.25, 5.88, 18.88], [0.0, 8.62, 19.66], [2.5, 7.21, 20.26], [4.2, 7.31, 21.12], [1.55, 0.01, 21.12], [1.79, 5.66, 21.14], [0.07, 5.73, 22.02], [4.96, 0.05, 22.42], [0.59, 7.12, 23.23], [3.4, 5.69, 23.57], [0.87, 4.41, 23.27], [2.28, 7.18, 23.71], [0.95, 5.74, 35.67], [4.49, 7.18, 35.64], [3.54, 5.74, 34.37], [1.88, 7.18, 34.34], [1.05, 5.74, 32.87], [4.36, 7.18, 32.87], [3.53, 5.74, 31.43], [1.86, 7.18, 31.43], [1.04, 5.74, 29.97], [4.36, 7.18, 29.98], [3.53, 5.74, 28.54], [1.88, 7.18, 28.53], [1.05, 5.74, 27.05], [4.36, 7.18, 27.02], [3.49, 5.71, 25.67], [2.0, 7.18, 25.76], [0.95, 8.62, 35.67], [4.49, 1.42, 35.64], [3.54, 8.62, 34.37], [1.88, 1.42, 34.34], [1.05, 8.62, 32.87], [4.36, 1.42, 32.87], [3.53, 8.62, 31.43], [1.86, 1.42, 31.43], [1.04, 8.62, 29.97], [4.35, 1.42, 29.98], [3.53, 8.62, 28.54], [1.87, 1.43, 28.53], [1.05, 8.62, 27.05], [4.34, 1.42, 27.05], [3.48, 0.03, 25.67], [1.96, 1.39, 25.79], [0.95, 2.86, 35.67], [4.49, 4.3, 35.64], [3.54, 2.86, 34.37], [1.88, 4.3, 34.34], [1.05, 2.86, 32.87], [4.36, 4.3, 32.87], [3.53, 2.86, 31.43], [1.86, 4.3, 31.43], [1.03, 2.86, 29.97], [4.36, 4.3, 29.98], [3.53, 2.86, 28.53], [1.87, 4.29, 28.53], [1.02, 2.86, 27.03], [4.34, 4.3, 27.05], [3.38, 2.86, 25.59], [1.97, 4.33, 25.79]], "relaxed_positions_A": [[4.99, 2.88, 7.53], [1.77, 2.94, 7.67], [4.05, 4.38, 7.67], [4.15, 1.32, 7.67], [2.49, 1.44, 8.56], [2.49, 4.32, 8.91], [3.26, 2.78, 9.91], [0.95, 1.43, 9.91], [3.27, 0.11, 9.91], [4.98, 2.88, 10.76], [2.49, 1.44, 11.33], [4.23, 1.57, 12.16], [1.51, 2.88, 12.16], [4.23, 4.19, 12.16], [2.49, 4.32, 12.98], [4.99, 2.88, 13.57], [0.76, 1.31, 14.4], [0.98, 4.32, 14.4], [3.25, 3.01, 14.4], [2.49, 1.44, 15.22], [2.49, 4.32, 15.81], [1.74, 0.13, 16.63], [4.01, 1.44, 16.63], [1.74, 2.75, 16.63], [4.99, 2.88, 17.46], [2.49, 1.44, 18.05], [0.76, 4.19, 18.87], [3.48, 2.88, 18.86], [0.75, 1.56, 18.88], [2.5, 4.32, 19.67], [0.02, 2.87, 20.3], [1.78, 2.99, 21.08], [4.03, 4.34, 21.12], [4.16, 1.32, 21.11], [2.48, 1.47, 22.09], [2.55, 4.28, 22.46], [3.31, 2.82, 23.47], [0.96, 1.4, 23.22], [3.34, 0.06, 23.48], [0.39, 2.9, 24.11], [2.49, 7.2, 7.53], [4.26, 7.26, 7.67], [1.55, 0.06, 7.67], [1.66, 5.63, 7.67], [4.98, 5.76, 8.56], [4.98, 0.0, 8.91], [0.77, 7.09, 9.91], [3.44, 5.75, 9.91], [0.78, 4.42, 9.91], [2.49, 7.2, 10.76], [4.99, 5.76, 11.33], [1.74, 5.89, 12.16], [4.01, 7.2, 12.16], [1.74, 8.51, 12.16], [4.99, 8.64, 12.98], [2.49, 7.2, 13.57], [3.25, 5.63, 14.4], [3.47, 8.64, 14.4], [0.76, 7.33, 14.4], [4.99, 5.76, 15.22], [4.99, 8.64, 15.81], [4.23, 4.45, 16.63], [1.51, 5.76, 16.63], [4.23, 7.07, 16.63], [2.49, 7.2, 17.46], [4.99, 5.76, 18.05], [3.25, 8.51, 18.85], [0.98, 7.2, 18.85], [3.25, 5.88, 18.85], [-0.0, 8.62, 19.65], [2.49, 7.21, 20.25], [4.2, 7.3, 21.08], [1.55, 0.02, 21.09], [1.77, 5.65, 21.09], [0.05, 5.73, 22.0], [4.96, 0.04, 22.38], [0.58, 7.12, 23.21], [3.38, 5.7, 23.49], [0.85, 4.43, 23.21], [2.26, 7.18, 23.73], [0.93, 5.73, 35.67], [4.47, 7.17, 35.64], [3.52, 5.73, 34.38], [1.87, 7.17, 34.34], [1.03, 5.73, 32.87], [4.34, 7.17, 32.87], [3.52, 5.73, 31.44], [1.85, 7.17, 31.43], [1.02, 5.73, 29.98], [4.35, 7.17, 29.99], [3.52, 5.73, 28.54], [1.87, 7.17, 28.53], [1.05, 5.74, 27.07], [4.36, 7.17, 27.04], [3.52, 5.69, 25.65], [2.05, 7.17, 25.78], [0.93, 8.61, 35.67], [4.47, 1.41, 35.64], [3.52, 8.61, 34.38], [1.87, 1.41, 34.34], [1.03, 8.61, 32.87], [4.34, 1.41, 32.87], [3.52, 8.61, 31.44], [1.85, 1.41, 31.43], [1.02, 8.61, 29.98], [4.35, 1.41, 29.99], [3.52, 8.61, 28.54], [1.84, 1.42, 28.53], [1.04, 8.61, 27.07], [4.32, 1.42, 27.08], [3.5, 0.02, 25.66], [1.96, 1.37, 25.82], [0.93, 2.85, 35.67], [4.47, 4.29, 35.64], [3.52, 2.85, 34.38], [1.87, 4.29, 34.34], [1.03, 2.85, 32.87], [4.34, 4.29, 32.87], [3.52, 2.85, 31.44], [1.85, 4.29, 31.43], [1.02, 2.85, 29.97], [4.35, 4.29, 29.99], [3.5, 2.85, 28.55], [1.84, 4.29, 28.53], [0.98, 2.86, 27.04], [4.32, 4.29, 27.08], [3.36, 2.85, 25.65], [1.97, 4.34, 25.81]], "largest_force_eV_per_A": 0.07}, "run_times": ["structure search with the learned potential PET-MAD and D3 (128 atoms): 323 s on 16 vCPUs (AMD EPYC).", "r²SCAN+rVV10 potentials and edges of a bulk crystal in our DFT code (10 atoms): 5 s on 16 vCPUs (AMD EPYC).", "HSE06 band edges of a bulk crystal in our DFT code (10 atoms): 7 s on 16 vCPUs (AMD EPYC).", "r²SCAN+rVV10 relaxation of a slab in our DFT code, 3 runs (48 to 128 atoms): 34 to 510 s each on 16 vCPUs (AMD EPYC).", "r²SCAN+rVV10 single point of a slab in our DFT code, 3 runs (48 to 128 atoms): 53 to 225 s each on 16 vCPUs (AMD EPYC)."]}